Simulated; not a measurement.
{"property": "ideal shear strength", "host": "ZnS", "host_structure": "wurtzite", "load": "shear on (0 0 0 1) along [1 -1 0 0]", "series": ["Ideal strengths of wurtzite ZnS", "The ideal strength of wurtzite crystals in shear on (0 0 0 1) along [1 -1 0 0]"], "definition": "The crystal's (0 0 0 1) planes, whose normal is z, are sheared evenly towards [1 -1 0 0], which is x, with its atoms and the other five stresses relaxed. The ideal strength is the first peak of the true stress against the engineering strain, along a path that keeps the cell's periodicity and the symmetry that the load leaves. It is an upper bound for a crystal with no defects, and real ones usually fail far below it.", "method": "r²SCAN, PBEsol and RPBE each relaxed the crystal and followed its own path, in VASP 6.6.1 (a patched build), in a cell of 4 atoms with 1,536 k-points and Gaussian smearing of 0.1 eV. All values are from plane waves to 600 eV and the PAW datasets Zn_GW and S_h. Stresses were corrected for the basis's Pulay stress. An optimiser of ours relaxed whatever the load's symmetry leaves free, until what was left should change the stress by about 1% or 0.02 GPa, though a point, even the peak, can be some 6% high where the crystal is about to give way. The highest point was then nudged, within that symmetry, and relaxed again more tightly. A fall of under 2% or 0.03 GPa isn't counted as a peak. The peak is the highest calculated point, so its strain can be off by half a step, and its stress can be about 2% low. HSE06 is a single point at r²SCAN's peak, on 125 k-points. Its stress is the slope of its energy along that path, with r²SCAN's change to the finer mesh added, so it only estimates its own peak. The runs had no spin. r²SCAN's path was tested near its highest stress, and further back if it was unstable there. The test took the phonons by finite displacements (Phonopy), at the 8 wavevectors of a supercell of 32 atoms with 32 k-points, and long waves in every direction from the elastic constants under that stress. It misses instabilities at other wavevectors, and any that has healed by that strain. Wavevectors are in the conventional cell's reciprocal vectors. Gaps are those on the k-mesh. There is no spin–orbit coupling, zero-point motion or temperature.", "known_errors": "On the cases calculated so far, the main method missed its check against published measurements, most of them taken from abstracts or at second hand: a crystal's lowest limit in shear differed from the stress at an indenter's first pop-in by 38% (1.9 GPa) at the median of 22 crystals, and was the higher in 12, and the order was right in 83% of the pairs whose measurements differ by over 30%. In a sample of cases, a finer k-mesh with less smearing moved most peaks by under 1%, but several metals' by up to 7%. Where a curve pauses, the mesh can also decide whether that pause counts as the first peak, and so change the value severalfold. Single points in a second code, our DFT code, on the same structures gave most peak stresses within 2%, and all over 1 GPa within 6%. Where PBEsol's peak was estimated in the same way as HSE06's, as a test, it missed that functional's own by 1% at the median, but by over 10% in a few cases.", "peak_stress_GPa": {"r2SCAN": 5.91, "PBEsol": 5.45, "RPBE": 5.5, "HSE06": 6.01}, "agreement": "The methods span 0.56 GPa, or 10% of their mean size.", "strain_at_the_peak_percent": {"r2SCAN": 30.2, "PBEsol": 28.0, "RPBE": 29.9}, "how_the_path_ends": {"r2SCAN, PBEsol and RPBE": "The stress passes through a smooth peak."}, "earlier_instability": "In r²SCAN no tested phonon or long wave is clearly unstable at a strain of 28.0%, where the stress is 98% of its highest.", "peak_stress_over_modulus_under_this_load_r2SCAN": 0.2, "unstrained_crystal": {"space_group": "P6_3mc (186)", "conventional_cell_to_which_the_indices_refer": {"r2SCAN": {"a_ang": 3.808, "c_ang": 6.251, "gamma": 120.0}, "PBEsol": {"a_ang": 3.784, "c_ang": 6.211, "gamma": 120.0}, "RPBE": {"a_ang": 3.896, "c_ang": 6.382, "gamma": 120.0}}, "modulus_under_this_load_from_the_elastic_constants_r2SCAN_GPa": 29.6, "the_same_from_a_parabola_through_the_path's_first_three_points_r2SCAN_GPa": 29.3, "structure_r2SCAN": {"cell_ang": [[3.298, 1.904, 0.0], [-3.298, 1.904, 0.0], [0.0, 0.0, 6.251]], "atoms_ang": ["Zn -1.099 1.904 0.009", "Zn 1.099 1.904 3.134", "S -1.099 1.904 2.347", "S 1.099 1.904 5.473"]}}, "path_r2SCAN": {"columns": ["strain_percent", "stress_GPa", "energy_meV_per_atom", "volume_change_percent", "strain_along_z_percent", "the_Zn–S_bond_that_stretches_most_ang", "gap_eV"], "rows": ["0.0 | 0.0 | 0.0 | 0.0 | 0.0 | 2.338 | 2.76", "1.4 | 0.41 | 0.3 | 0.0 | 0.0 | 2.339 | 2.75", "3.5 | 1.03 | 2.2 | -0.1 | 0.0 | 2.34 | 2.71", "7.0 | 2.03 | 8.8 | -0.2 | 0.0 | 2.343 | 2.62", "10.5 | 2.97 | 19.6 | -0.3 | 0.0 | 2.351 | 2.52", "14.0 | 3.82 | 34.4 | -0.6 | 0.0 | 2.361 | 2.43", "17.5 | 4.54 | 52.8 | -0.9 | -0.1 | 2.376 | 2.34", "21.0 | 5.12 | 74.2 | -1.4 | -0.3 | 2.396 | 2.26", "24.5 | 5.55 | 97.9 | -2.0 | -0.5 | 2.421 | 2.18", "28.0 | 5.82 | 122.9 | -2.7 | -0.8 | 2.458 | 2.12", "30.2 | 5.91 | 138.6 | -3.1 | -0.9 | 2.488 | 2.08", "31.5 | 5.86 | 148.3 | -3.4 | -1.1 | 2.514 | 2.06", "33.2 | 5.75 | 160.4 | -3.8 | -1.2 | 2.556 | 2.04", "35.0 | 5.0 | 170.9 | -4.0 | -1.3 | 2.665 | 2.04"]}, "tests_of_stability_r2SCAN": {"columns": ["strain_percent", "lowest_phonon", "stiffness_of_the_softest_long_wave_GPa"], "rows": ["28.0 | 0.69 THz at q = (0, 0, 0.5) | 3.8"]}, "path_PBEsol_strain_percent_and_stress_GPa": "0.0 0.0; 1.4 0.4; 3.5 1.0; 7.0 1.96; 10.5 2.86; 14.0 3.67; 17.5 4.36; 21.0 4.89; 24.5 5.26; 28.0 5.45; 31.5 5.41; 35.0 4.65", "path_RPBE_strain_percent_and_stress_GPa": "0.0 0.0; 1.4 0.38; 3.5 0.94; 7.0 1.85; 10.5 2.71; 14.0 3.49; 17.5 4.18; 21.0 4.74; 24.5 5.17; 28.0 5.45; 29.9 5.5; 31.5 5.47; 32.4 5.41; 33.2 5.25", "at_the_highest_stress_r2SCAN": {"space_group": "Cm (8)", "stresses_xx_yy_zz_yz_xz_xy_GPa_tension_positive": [0.0, 0.01, -0.01, 0.0, 5.91, 0.0], "bonds_in_the_cell_with_their_lengths_unstrained_and_here_ang": ["1 Zn–S: 2.34 to 2.49", "1 Zn–S: 2.34 to 2.41", "1 Zn–S: 2.34 to 2.37", "2 Zn–S: 2.34 to 2.36", "1 Zn–S: 2.34 to 2.32", "2 Zn–S: 2.34 to 2.30"], "structure": {"cell_ang": [[3.165, 1.94, 0.0], [-3.165, 1.94, 0.0], [1.885, 0.0, 6.194]], "atoms_ang": ["Zn -1.031 1.940 0.029", "Zn 1.799 1.940 3.164", "S -0.466 1.940 2.330", "S 3.004 1.940 5.341"]}}, "gaps_there_on_HSE06's_mesh_eV": {"HSE06": 2.68, "r2SCAN": 2.08}, "run_times": ["r²SCAN relaxation of the crystal, in VASP (4 atoms): 307 s on 16 vCPUs (Intel Xeon).", "r²SCAN relaxations along the path, in VASP, 3 runs (4 atoms): 653 to 1,666 s each on 16 vCPUs (AMD EPYC).", "HSE06 single point at the peak, in VASP (4 atoms): 752 s on 32 vCPUs (AMD EPYC).", "r²SCAN single point at the peak, in VASP (4 atoms): 32 s on 16 vCPUs (AMD EPYC).", "r²SCAN phonons and stiffness of the unstrained crystal, in VASP (32 atoms): 4,164 s on 32 vCPUs (AMD EPYC).", "r²SCAN phonons and stiffness of the strained crystal, in VASP (32 atoms): 7,839 s on 32 vCPUs (Intel Xeon).", "PBEsol relaxation of the crystal, in VASP (4 atoms): 61 s on 16 vCPUs (Intel Xeon).", "PBEsol relaxations along the path, in VASP (4 atoms): 807 s on 16 vCPUs (Intel Xeon).", "RPBE relaxation of the crystal, in VASP (4 atoms): 58 s on 16 vCPUs (Intel Xeon).", "RPBE relaxations along the path, in VASP, 2 runs (4 atoms): 365 to 1,471 s each on 16 vCPUs (AMD EPYC)."]}